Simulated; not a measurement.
{"series": "Wet etching by HF₂⁻, with 3 further water molecules: Ge(GeH₃)–H, with H or F on the centre", "what_changes": "the number of F groups on the centre", "about": "These values are gathered from the members' own records, and the series may have further members that aren't given here. A pair of members is compared in the methods that have both. The methods disagree on it if two put it in opposite orders, each by more than any stated margin, and it's otherwise too close to tell if one is within that margin. Signs are counted likewise. A percentage is null where the mean size is within the margin. Agreement between methods doesn't show that they're right.", "quantities": [{"quantity": "the free-energy barrier at 25 °C, in kJ/mol, as the largest rise from the separate reactants, their complex or an intermediate", "methods_and_checks": ["Each cluster is a free molecule, whose name gives the bond that breaks after a dash, or as atoms 1 and 2 of its SMILES, and one step's rate isn't a film's etch rate. The functionals' values are def2-TZVPD single points by PySCF 2.15.1, in SMD water unless another continuum is named, on B3LYP-D4's structures, which a learned potential proposed, and with B3LYP-D4's vibrations. Any CCSD(T) is Psi4 1.11's DLPNO, with MP2's correction to the basis limit and ωB97M-V's solvation. The separate reactants are the cluster alone, and the etchant with its waters, each at 1 mol/L but for water, which is pure. Every method's barrier is along the path whose top is the lowest found by ωB97M-V, though it may start from a minimum beside that path, and every method's highest free energy is on that same path, which needn't be the lowest by the other methods. These calculations missed their check against measurements. ωB97M-V's barriers are 13 kJ/mol (17%) off on average for molecules in water, and order 49 of 53 clearly different pairs rightly, but its differences are about as far off as the measured ones are large. Against films' etch rates it's 27 kJ/mol (30%) off for Si, Ge and their compounds, and 44 (54%) too low for metals' oxides. It orders only 24 of 35 clear pairs of films rightly, and wrongly makes nitride faster than silica in dilute HF, and Ge slower than Si in H₂O₂."], "members": [{"member": "GeH₂(GeH₃)–H", "note": "Direct.", "ωB97M-V": 142.1, "PBE0-D3(BJ)": 137.4, "r²SCAN-D4": 126.2, "LC-ωPBE-D3(BJ)": 148.3, "ωB97M-V in C-PCM": 142.0}, {"member": "GeH(GeH₃)F–H", "note": "Direct.", "ωB97M-V": 131.4, "PBE0-D3(BJ)": 130.9, "r²SCAN-D4": 114.1, "LC-ωPBE-D3(BJ)": 138.6, "ωB97M-V in C-PCM": 135.0}, {"member": "Ge(GeH₃)F₂–H", "note": "Associative.", "ωB97M-V": 118.2, "PBE0-D3(BJ)": 112.6, "r²SCAN-D4": 81.4, "LC-ωPBE-D3(BJ)": 128.6, "ωB97M-V in C-PCM": 104.5}], "agreement": {"margin": 4.0, "all methods": {"on_each_member's_sign": {"agree": 3, "disagree": 0}, "on_each_pair's_order": {"agree": 3, "disagree": 0}}, "PBE0-D3(BJ) against ωB97M-V": {"on_each_member's_sign": {"agree": 3, "disagree": 0}, "on_each_pair's_order": {"agree": 3, "disagree": 0}, "mean_difference": -3.6, "mean_absolute_difference_as_percent_of_the_mean_size": 2.8, "mean_absolute_difference_in_changes_between_members_as_percent_of_their_mean_size": 21.3}, "r²SCAN-D4 against ωB97M-V": {"on_each_member's_sign": {"agree": 3, "disagree": 0}, "on_each_pair's_order": {"agree": 3, "disagree": 0}, "mean_difference": -23.3, "mean_absolute_difference_as_percent_of_the_mean_size": 17.9, "mean_absolute_difference_in_changes_between_members_as_percent_of_their_mean_size": 87.4}, "LC-ωPBE-D3(BJ) against ωB97M-V": {"on_each_member's_sign": {"agree": 3, "disagree": 0}, "on_each_pair's_order": {"agree": 3, "disagree": 0}, "mean_difference": 7.93, "mean_absolute_difference_as_percent_of_the_mean_size": 6.1, "mean_absolute_difference_in_changes_between_members_as_percent_of_their_mean_size": 17.6}, "ωB97M-V in C-PCM against ωB97M-V": {"on_each_member's_sign": {"agree": 3, "disagree": 0}, "on_each_pair's_order": {"agree": 3, "disagree": 0}, "mean_difference": -3.4, "mean_absolute_difference_as_percent_of_the_mean_size": 4.4, "mean_absolute_difference_in_changes_between_members_as_percent_of_their_mean_size": 72.4}}}, {"quantity": "the path's highest free energy above the separate reactants at 25 °C, in kJ/mol", "methods_and_checks": ["Each cluster is a free molecule, whose name gives the bond that breaks after a dash, or as atoms 1 and 2 of its SMILES, and one step's rate isn't a film's etch rate. The functionals' values are def2-TZVPD single points by PySCF 2.15.1, in SMD water unless another continuum is named, on B3LYP-D4's structures, which a learned potential proposed, and with B3LYP-D4's vibrations. Any CCSD(T) is Psi4 1.11's DLPNO, with MP2's correction to the basis limit and ωB97M-V's solvation. The separate reactants are the cluster alone, and the etchant with its waters, each at 1 mol/L but for water, which is pure. Every method's barrier is along the path whose top is the lowest found by ωB97M-V, though it may start from a minimum beside that path, and every method's highest free energy is on that same path, which needn't be the lowest by the other methods. These calculations missed their check against measurements. ωB97M-V's barriers are 13 kJ/mol (17%) off on average for molecules in water, and order 49 of 53 clearly different pairs rightly, but its differences are about as far off as the measured ones are large. Against films' etch rates it's 27 kJ/mol (30%) off for Si, Ge and their compounds, and 44 (54%) too low for metals' oxides. It orders only 24 of 35 clear pairs of films rightly, and wrongly makes nitride faster than silica in dilute HF, and Ge slower than Si in H₂O₂."], "members": [{"member": "GeH₂(GeH₃)–H", "ωB97M-V": 142.1, "PBE0-D3(BJ)": 137.4, "r²SCAN-D4": 126.2, "LC-ωPBE-D3(BJ)": 148.3, "ωB97M-V in C-PCM": 142.0}, {"member": "GeH(GeH₃)F–H", "ωB97M-V": 131.4, "PBE0-D3(BJ)": 130.9, "r²SCAN-D4": 114.1, "LC-ωPBE-D3(BJ)": 138.6, "ωB97M-V in C-PCM": 135.0}, {"member": "Ge(GeH₃)F₂–H", "ωB97M-V": 118.2, "PBE0-D3(BJ)": 112.6, "r²SCAN-D4": 81.4, "LC-ωPBE-D3(BJ)": 128.6, "ωB97M-V in C-PCM": 104.5}], "agreement": {"margin": 4.0, "all methods": {"on_each_member's_sign": {"agree": 3, "disagree": 0}, "on_each_pair's_order": {"agree": 3, "disagree": 0}}, "PBE0-D3(BJ) against ωB97M-V": {"on_each_member's_sign": {"agree": 3, "disagree": 0}, "on_each_pair's_order": {"agree": 3, "disagree": 0}, "mean_difference": -3.6, "mean_absolute_difference_as_percent_of_the_mean_size": 2.8, "mean_absolute_difference_in_changes_between_members_as_percent_of_their_mean_size": 21.3}, "r²SCAN-D4 against ωB97M-V": {"on_each_member's_sign": {"agree": 3, "disagree": 0}, "on_each_pair's_order": {"agree": 3, "disagree": 0}, "mean_difference": -23.3, "mean_absolute_difference_as_percent_of_the_mean_size": 17.9, "mean_absolute_difference_in_changes_between_members_as_percent_of_their_mean_size": 87.4}, "LC-ωPBE-D3(BJ) against ωB97M-V": {"on_each_member's_sign": {"agree": 3, "disagree": 0}, "on_each_pair's_order": {"agree": 3, "disagree": 0}, "mean_difference": 7.93, "mean_absolute_difference_as_percent_of_the_mean_size": 6.1, "mean_absolute_difference_in_changes_between_members_as_percent_of_their_mean_size": 17.6}, "ωB97M-V in C-PCM against ωB97M-V": {"on_each_member's_sign": {"agree": 3, "disagree": 0}, "on_each_pair's_order": {"agree": 3, "disagree": 0}, "mean_difference": -3.4, "mean_absolute_difference_as_percent_of_the_mean_size": 4.4, "mean_absolute_difference_in_changes_between_members_as_percent_of_their_mean_size": 72.4}}}]}